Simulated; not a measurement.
{"formula": "NbMnNi6", "space_group": "P4/mmm", "property": "magnetic ground state among collinear orders", "method": {"name": "r²SCAN", "program": "dft", "known_error": "On metals of V to Ni other than oxides and halides in our tests, it told rightly whether a magnet has a net moment or is an antiferromagnet in 82 of 96, made strong magnets' net moments 14% too large on average, and gave moments to 13 of 22 that have no magnetic order. Its competing phases and elements may have used any of our builds. Put on one zero, their energies agreed within 0.13 meV per atom in nine of ten, but about one magnetic run in fifty ended in another state."}, "notes": ["The moments are spins alone, and a site's is that within a sphere whose radius is about 0.4 of its atom's shortest bond.", "A label such as Ni2 counts that element's sites, in the structure's order.", "Moments that are too large can reverse the polarisation's sign, as they do in iron.", "In our tests r²SCAN made most magnetic metals' net moments too large, a few by over half. A weak moment can be several times too large, and even a large one may not be real."], "caution": "Some of these results are doubtful; see the notes after them.", "structure": {"cell": {"a": 3.606, "c": 7.159}, "sites": [["Nb", "1a", 0, 0, 0], ["Mn", "1b", 0, 0, 0.5], ["Ni", "1c", 0.5, 0.5, 0], ["Ni", "1d", 0.5, 0.5, 0.5], ["Ni", "4i", 0, 0.5, 0.2521]], "relaxed_in": "r²SCAN", "starting_structure": "a guess, made by putting other elements into a known structure and scaling its cell"}, "values": {"magnetic_order": "ferromagnetic", "kind_of_order_is_decided_in_this_method": true, "net_moment_μB_per_formula_unit": 5.13, "magnetisation_T": 0.64, "site_moments_μB": {"Nb": -0.06, "Mn": 3.76, "Ni2": 0.52, "Ni3": 0.26}, "spin_polarisation_at_fermi_level_percent": -52, "list_of_orders": [{"order": "parallel spins", "energy_meV_per_magnetic_atom": 0}, {"order": "spins opposed in none of the Mn–Mn pairs at 3.61 Å and all at 7.16 Å", "energy_meV_per_magnetic_atom": 6.6}, {"order": "spins opposed in 1/4 of the Mn–Mn pairs at 3.61 Å and none at 7.16 Å", "energy_meV_per_magnetic_atom": 47}, {"order": "spins opposed in half of the Mn–Mn pairs at 3.61 Å and all at 7.16 Å", "energy_meV_per_magnetic_atom": 73}, {"order": "spins opposed in all of the Mn–Mn pairs at 3.61 Å and none at 7.16 Å", "energy_meV_per_magnetic_atom": 76}]}, "ground_state": {"method": "r²SCAN", "program": "dft", "energy_above_hull_meV_per_atom": 16}, "notes_on_the_results": {"notes": ["By their coarse meshes of k-points, the list's energies can be several meV off.", "The polarisation is averaged over about 0.1 eV, and is negative since it favours the minority spin.", "This is the lowest state found from eight collinear starts. The list's distances and energies, per magnetic atom, are from rougher runs with fewer k-points, on the structure relaxed from parallel spins. With the full k-points, and relaxed only where that promised a gain, the best other state lies 5.7 meV per magnetic atom higher. The list leaves out further states, from +77 up. The atoms that count as magnetic here are all of the Mn and 1/6 of the Ni."]}}